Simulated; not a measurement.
{"formula": "La3Cr2C6", "space_group": "P6_3/m", "property": "altermagnetism and spin splitting", "method": {"name": "r²SCAN", "program": "dft", "known_error": "Its classing of a given order agreed with a second analysis for all 137 antiferromagnets in our tests, so it is as sure as the calculated order and structure."}, "notes": ["These values belong to the calculated collinear order, which may well not be the real one, and another order would have others.", "In the calculated order, spins are opposed in all of the Cr1–Cr1 pairs at 2.67 Å. An element's sites are numbered as they come in the structure. The real crystal's pattern can be another.", "The remaining notes are on the crystal's structure and ground state.", "r²SCAN can choose the wrong magnetic order, or give one to a crystal that really has none."], "caution": "The crystal's structure or ground state is in some doubt; see the notes after the results.", "values": {"is_altermagnet": false, "largest_spin_moment_within_a_sphere_μB": 2.15, "best_other_order_less_best_altermagnet_meV_per_magnetic_atom": -25}, "structure": {"cell": {"a": 8.386, "c": 5.341}, "sites": [["La", "6h", 0.3901, 0.0818, 0.25], ["Cr", "2b", 0, 0, 0], ["Cr", "2c", "1/3", "2/3", 0.25], ["C", "6h", 0.0489, 0.8166, 0.25], ["C", "6h", 0.1504, 0.7291, 0.25]], "relaxed_in": "r²SCAN", "starting_structure": "a guess, made by putting other elements into another crystal's structure, and relaxing or resizing it with learned potentials"}, "ground_state": {"method": "r²SCAN", "program": "dft", "energy_above_hull_meV_per_atom": 0, "magnetic_order": "antiferromagnetic"}, "notes_on_the_results": {"notes": ["It isn't an altermagnet, since a translation takes one spin's atoms to the other's, which makes the two spins' bands the same at every k-point. Of the orders that were searched, the best altermagnet lies 25 meV per magnetic atom higher. That compares the best order of each sort on the structure and k-points of the search's rougher runs, and so leaves out what each gains by relaxing. The two oppose about the same shares of the near pairs of spins, so a list of orders by those shares may show them as one.", "The remaining notes are on the crystal's structure and ground state.", "A non-collinear magnetic order, of which none was calculated, is likely to be lower.", "Calculated moments can open a gap as narrow as this crystal's in one that is really a metal, as r²SCAN's do in TaSe₂, though a real gap may also be wider."]}}